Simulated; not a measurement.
{"material": "amorphous Si₆₅Sc₂₈Y₇ oxide", "family": "silicate, aluminate and oxynitride glasses", "design": {"Al": 0, "Mg": 0, "Sr": 0, "La": 0, "Y": 7, "Sc": 28, "Ta": 0, "Ti": 0, "nitrogen": 0}, "nominal_atomic_percent": {"Si": 23.01, "Sc": 9.91, "Y": 2.48, "O": 64.6}, "method": "One small cell of this glass, which a learned potential quenched from the melt. r²SCAN in the DFT code relaxed the atoms without spin, in a cell whose volume the potential had set, and HSE06 was run on the result. A gap lies between a cell's highest filled and lowest empty levels at Γ, so tail and defect states count. The formation energy is from the elements' crystals and O₂ and N₂ molecules, with no correction. The quench is many orders of magnitude faster than any real melt's, and the glass has no hydrogen or pores, so a deposited film may be denser or lighter. This composition may crystallise or unmix when it is really melted.", "check_against_measurements": "None of these values has been checked against measurements.", "atoms_in_the_cell": {"O": 51, "Sc": 8, "Si": 18, "Y": 2}, "shows_crystalline_order": false, "formation_energy_ev_per_atom": -3.169, "r2scan_gap_ev": 4.384, "hse06_gap_ev": 5.775, "relaxation": {"converged": true, "steps": 7, "energy_change_ev": -0.106, "largest_force_left_ev_per_angstrom": 0.037}, "structure_from_the_learned_potential": {"cubic_cell_side_angstrom": 10.33, "positions_angstrom": {"O": [[4.055, 2.984, 7.159], [2.828, 4.066, 2.197], [9.625, 3.183, 8.006], [2.896, 9.319, 3.237], [2.051, 0.769, 1.58], [8.333, 3.164, 2.114], [7.002, 6.844, 2.512], [5.424, 5.293, 7.91], [10.265, 5.849, 8.494], [0.067, 8.308, 8.068], [9.156, 1.858, 4.384], [9.437, 6.361, 6.146], [7.078, 6.116, 5.034], [9.255, 5.093, 3.891], [3.485, 6.564, 2.717], [0.06, 0.688, 6.404], [6.779, 2.305, 7.76], [3.253, 2.882, 9.733], [5.747, 3.649, 1.222], [8.915, 6.678, 0.845], [0.366, 4.235, 10.327], [5.129, 7.533, 4.293], [0.447, 9.224, 0.355], [0.434, 3.105, 2.454], [7.471, 8.682, 4.423], [1.743, 4.033, 8.02], [5.321, 2.819, 4.666], [0.491, 9.007, 4.307], [2.414, 10.037, 5.749], [4.475, 9.9, 1.158], [5.567, 0.142, 4.708], [0.453, 1.385, 10.162], [6.878, 8.691, 0.668], [5.932, 0.262, 9.385], [6.414, 6.214, 10.29], [7.832, 0.23, 5.98], [7.918, 3.988, 6.002], [5.98, 8.653, 6.703], [9.752, 0.677, 2.239], [4.81, 8.239, 9.376], [2.051, 1.386, 7.761], [7.996, 7.264, 8.168], [3.999, 1.405, 3.048], [3.865, 5.14, 4.891], [2.866, 5.894, 0.221], [1.972, 2.278, 5.165], [2.618, 7.496, 5.044], [8.524, 0.59, 8.504], [7.444, 2.017, 0.068], [1.007, 6.107, 1.947], [6.562, 1.468, 2.603]], "Sc": [[5.784, 3.794, 6.62], [9.643, 4.979, 2.006], [0.044, 0.031, 8.518], [1.712, 2.883, 0.791], [9.297, 10.144, 4.61], [8.62, 2.135, 6.646], [3.322, 3.362, 4.178], [6.038, 7.23, 8.146]], "Si": [[8.497, 5.329, 5.272], [7.32, 7.112, 0.925], [2.563, 5.643, 1.802], [9.496, 2.23, 2.872], [6.905, 2.602, 1.452], [0.262, 4.235, 8.682], [2.062, 8.942, 4.591], [3.413, 0.096, 2.226], [3.781, 6.632, 4.315], [0.528, 0.327, 1.049], [7.127, 1.276, 8.989], [5.497, 9.326, 10.314], [5.48, 1.464, 3.813], [6.605, 9.587, 5.606], [9.463, 7.031, 7.62], [6.677, 7.277, 4.009], [2.833, 2.812, 8.151], [1.659, 1.078, 6.169]], "Y": [[0.638, 7.092, 10.284], [4.784, 4.807, 9.992]]}}, "structure_relaxed_by_dft": {"cubic_cell_side_angstrom": 10.33, "positions_angstrom": {"O": [[4.065, 2.986, 7.174], [2.836, 4.079, 2.184], [9.646, 3.194, 7.973], [2.898, 9.302, 3.226], [2.044, 0.751, 1.571], [8.342, 3.145, 2.122], [7.014, 6.843, 2.517], [5.458, 5.28, 7.92], [10.266, 5.847, 8.506], [0.055, 8.306, 8.061], [9.185, 1.856, 4.376], [9.45, 6.347, 6.148], [7.088, 6.136, 5.059], [9.234, 5.103, 3.888], [3.479, 6.568, 2.707], [0.073, 0.679, 6.408], [6.806, 2.3, 7.785], [3.231, 2.896, 9.736], [5.772, 3.661, 1.245], [8.916, 6.664, 0.831], [0.408, 4.213, 10.298], [5.122, 7.518, 4.311], [0.459, 9.203, 0.36], [0.442, 3.126, 2.452], [7.438, 8.709, 4.414], [1.759, 4.04, 7.985], [5.285, 2.829, 4.642], [0.493, 9.029, 4.305], [2.437, 10.057, 5.735], [4.469, 9.883, 1.147], [5.531, 0.156, 4.73], [0.444, 1.373, 10.156], [6.885, 8.69, 0.662], [5.937, 0.238, 9.367], [6.409, 6.213, 10.305], [7.819, 0.272, 5.953], [7.914, 3.981, 5.988], [5.988, 8.675, 6.71], [9.768, 0.67, 2.235], [4.813, 8.208, 9.386], [2.053, 1.39, 7.761], [8.0, 7.238, 8.185], [3.984, 1.397, 3.036], [3.829, 5.147, 4.901], [2.848, 5.921, 0.228], [1.971, 2.297, 5.178], [2.603, 7.5, 5.046], [8.523, 0.567, 8.513], [7.446, 1.994, 0.085], [0.989, 6.094, 1.957], [6.553, 1.455, 2.614]], "Sc": [[5.771, 3.796, 6.653], [9.625, 4.993, 2.028], [0.027, 0.021, 8.505], [1.716, 2.888, 0.789], [9.285, 10.147, 4.608], [8.63, 2.164, 6.643], [3.313, 3.379, 4.187], [6.049, 7.23, 8.128]], "Si": [[8.492, 5.332, 5.281], [7.323, 7.117, 0.924], [2.547, 5.649, 1.798], [9.517, 2.222, 2.858], [6.908, 2.598, 1.474], [0.287, 4.234, 8.656], [2.068, 8.956, 4.595], [3.406, 0.091, 2.217], [3.763, 6.638, 4.304], [0.526, 0.31, 1.033], [7.133, 1.259, 9.01], [5.498, 9.305, 10.304], [5.456, 1.462, 3.808], [6.588, 9.609, 5.609], [9.456, 7.019, 7.625], [6.679, 7.287, 4.013], [2.833, 2.819, 8.151], [1.671, 1.087, 6.173]], "Y": [[0.65, 7.075, 10.27], [4.794, 4.816, 10.02]]}}, "run_times": ["a learned potential's quench at 7 K/ps in LAMMPS, 4 melts to a run, 4 runs (401 atoms): 3,614 to 4,627 s each on 4 vCPUs (AMD EPYC).", "a learned potential's quench of 6 small cells in LAMMPS (79 atoms): 202 s on 4 vCPUs (AMD EPYC).", "r²SCAN relaxation, 6 runs (79 to 82 atoms): 44 to 86 s each on 16 vCPUs (Intel Xeon).", "r²SCAN single point, 6 runs (79 to 82 atoms): 7 to 11 s each on 16 vCPUs (Intel Xeon).", "HSE06 single point, 6 runs (79 to 82 atoms): 21 to 31 s each on 16 vCPUs (Intel Xeon)."]}